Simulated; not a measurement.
{"property": "segregation of a dopant, solute or vacancy to a planar fault", "host": "AlN", "host_structure": "wurtzite", "fault": "prismatic stacking fault on (1 1 -2 0), with a shift of 1/2[1 -1 0 1]", "guest": "Si on a site of N, at a charge of −1", "series": ["Guests on sites of N at the prismatic stacking fault on (1 1 -2 0), with a shift of 1/2[1 -1 0 1] in wurtzite AlN"], "definition": "A segregation energy is that of the cell with the guest at a site, less that with it at the reference, 11.8 Å from the fault's middle. A negative one means that the fault binds the guest. The cell has a uniform background of opposite charge, and no free carriers. The record is for this charge alone, which needn't be the stable one.", "method": "r²SCAN, with plane waves and PAW, in a fixed periodic cell of 240 sites, in which the faults lie 23 Å apart and the guest 10.0 Å from its images. The learned potential PET-MAD, which knows no charge, relaxed 24 starts, with the guest or its neighbours pushed off each site. r²SCAN relaxed every atom, from each ideal site and from a form off it, shaken and without symmetry. The plane waves faded out smoothly about a cutoff of 510 eV, with Gaussian smearing of 0.01 eV, and energies are taken to zero width. The k-mesh was 2×2×1, shifted off Γ. The DFT code's search for lower electronic states ran on each final structure, and included magnetic ones. HSE06 and PBEsol repeated the main sites as single points on r²SCAN's structures, at 480 and 480 eV. The structures were scaled by 1.002 for PBEsol, which brings the pure host to that functional's own volume. There is no spin–orbit coupling, and no vibration or temperature. Neighbours are listed out to 2.30 Å, or to 1.22 times the nearest one's distance if that is more.", "known_errors": "No segregation energy has been checked against a measurement. Wider or longer cells moved ten guests' energies by 0.003 eV (3%) on average, and at most by 0.019. A search with about three times the starts, and harder shakes, changed one of 32 cases drawn at random by over 0.01 eV: an interstitial H, by 0.08. None of those guests had a lone pair.", "segregation_energy_on_the_site_nearest_the_fault's_middle_eV": {"r2SCAN": -1.252, "HSE06": -1.206, "PBEsol": -1.259}, "agreement": "The methods agree on the sign. They span 0.053, or 4% of their mean size.", "sites": [{"height_ang": -0.9, "segregation_energy_eV": {"r2SCAN": -1.252, "HSE06": -1.206, "PBEsol": -1.259}, "r2SCAN": {"without_the_guest": {"neighbours_ang": "1 Al at 1.845, 2 Al at 1.898, 1 Al at 1.947", "bader_charge_e": -2.49}, "neighbours_ang": "1 Al at 2.206, 1 Al at 2.215, 1 Al at 2.307, 1 Al at 2.516", "move_off_the_site_ang": 0.75, "bader_charge_e": -2.82, "gap_on_a_mesh_that_misses_the_band_edges_eV": 3.2}}, {"height_ang": -2.43, "segregation_energy_eV": {"r2SCAN": 0.135, "HSE06": 0.143, "PBEsol": 0.135}, "r2SCAN": {"without_the_guest": {"neighbours_ang": "1 Al at 1.863, 1 Al at 1.879, 2 Al at 1.892", "bader_charge_e": -2.51}, "neighbours_ang": "1 Al at 2.166, 1 Al at 2.195, 1 Al at 2.203, 1 Al at 2.226", "move_off_the_site_ang": 0.05, "bader_charge_e": -2.83, "gap_on_a_mesh_that_misses_the_band_edges_eV": 3.06}}, {"height_ang": -3.98, "segregation_energy_eV": {"r2SCAN": -0.001}, "r2SCAN": {"without_the_guest": {"neighbours_ang": "2 Al at 1.886, 2 Al at 1.898", "bader_charge_e": -2.5}, "neighbours_ang": "2 Al at 2.196, 1 Al at 2.204, 1 Al at 2.241", "move_off_the_site_ang": 0.02, "bader_charge_e": -2.84, "gap_on_a_mesh_that_misses_the_band_edges_eV": 3.02}}, {"height_ang": -5.53, "segregation_energy_eV": {"r2SCAN": -0.022}, "r2SCAN": {"without_the_guest": {"neighbours_ang": "3 Al at 1.889, 1 Al at 1.900", "bader_charge_e": -2.5}, "neighbours_ang": "3 Al at 2.197, 1 Al at 2.241", "move_off_the_site_ang": 0.02, "bader_charge_e": -2.83, "gap_on_a_mesh_that_misses_the_band_edges_eV": 2.98}}, {"height_ang": -10.19, "segregation_energy_eV": {"r2SCAN": 0.002}, "r2SCAN": {"without_the_guest": {"neighbours_ang": "3 Al at 1.888, 1 Al at 1.900", "bader_charge_e": -2.5}, "neighbours_ang": "3 Al at 2.196, 1 Al at 2.240", "move_off_the_site_ang": 0.02, "bader_charge_e": -2.84, "gap_on_a_mesh_that_misses_the_band_edges_eV": 2.86}}, {"height_ang": 11.75, "role": "the reference", "stands_at_eV": 0.0, "r2SCAN": {"without_the_guest": {"neighbours_ang": "3 Al at 1.888, 1 Al at 1.900", "bader_charge_e": -2.5}, "neighbours_ang": "3 Al at 2.196, 1 Al at 2.240", "move_off_the_site_ang": 0.02, "bader_charge_e": -2.84, "gap_on_a_mesh_that_misses_the_band_edges_eV": 2.85}}], "clean_fault_r2SCAN": {"energy_mJ_per_m2": 1136, "expansion_along_the_normal_ang": 0.19, "volume_for_each_site_ang3": 10.49}, "perfect_crystal_r2SCAN": {"space_group": "P6_3mc (186)", "unstrained_cell_to_which_the_indices_refer": {"a_ang": 3.107, "b_ang": 3.107, "c_ang": 4.979, "alpha": 90.0, "beta": 90.0, "gamma": 120.0}, "bulk_modulus_at_fixed_shape_and_sites_GPa": 211, "unstrained_gap_eV": 4.91}, "structures_r2SCAN": {"about": "The atoms are those nearest the guest, in Å from it, with z along the fault's normal.", "cell_ang": [[9.958, 0.0, 0.0], [0.0, 10.763, 0.0], [-2.489, 0.0, 23.493]], "at_a_height_of_-0.9_ang": ["Si 0.000 0.000 0.000", "Al -0.736 -0.904 1.872", "Al -0.702 0.314 -2.077", "Al 2.192 -0.678 -0.246", "Al -0.577 -2.435 -0.259", "Al -0.553 2.621 -0.269", "N 0.016 2.071 -2.015", "Al -2.934 -0.717 -0.253", "N 0.011 -2.665 1.568", "N 2.647 -0.757 1.623", "N -2.612 -0.803 1.673", "N 0.013 2.800 1.586", "N -2.582 0.176 -1.920", "N 2.621 0.158 -1.883", "N 0.008 0.102 3.238", "Al 1.891 1.903 -1.838"], "at_the_reference": ["Si 0.000 0.000 0.000", "Al -0.704 1.031 1.806", "Al -0.704 1.031 -1.806", "Al -0.701 -2.082 0.000", "Al 2.240 -0.002 0.000", "Al -2.892 -0.003 0.000", "N -2.597 0.946 1.657", "N -2.597 0.946 -1.658", "N -2.596 -1.910 0.000", "N 2.630 0.925 1.617", "N 2.630 0.925 -1.617", "N 2.629 -1.865 0.000", "N -0.005 2.778 1.647", "N -0.005 2.778 -1.647", "N -0.005 -2.808 1.603", "N -0.005 -2.808 -1.603", "N -0.005 0.020 3.245", "N -0.005 0.020 -3.245"]}, "run_times": ["r²SCAN relaxation of the perfect crystal, in the DFT code (4 atoms): 10 s on 8 vCPUs (AMD EPYC).", "a search of a boundary's structures on the learned potential PET-MAD (60 atoms): 63 s on 16 vCPUs (AMD EPYC).", "r²SCAN relaxation of a fault, with single points of it and of the perfect crystal, in the DFT code (60 atoms): 410 s on 16 vCPUs (AMD EPYC).", "a search of a guest's sites and forms on the learned potential PET-MAD (240 atoms): 241 s on 16 vCPUs (Intel Xeon).", "r²SCAN runs of the wide cell without a guest, in the DFT code, 2 runs (240 atoms): 10 to 88 s each on 16 vCPUs (AMD EPYC).", "r²SCAN relaxation and single point of a guest at one site, in the DFT code, 12 runs (240 atoms): 166 to 411 s each on 16 vCPUs (AMD EPYC, Intel Xeon).", "HSE06 single points on r²SCAN's structures, in the DFT code (240 atoms): 1,686 s on 32 vCPUs (AMD EPYC 9755).", "PBEsol search for the perfect crystal's volume, in the DFT code (4 atoms): 4 s on 8 vCPUs (AMD EPYC).", "PBEsol single points on r²SCAN's structures, in the DFT code, 3 runs (240 atoms): 142 to 208 s each on 16 vCPUs (AMD EPYC 9755, Intel Xeon)."]}